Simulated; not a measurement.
{"formula": "K4CaSi3O9", "space_group": "Ama2", "property": "effective masses", "method": {"name": "r²SCAN without spin–orbit coupling or phonons, as the bare bands' conductivity masses, averaged over each edge's carriers at 300 K", "program": "The DFT code and BoltzTraP2 26.3.1", "known_error": "We have no test on bands as narrow as its holes', whose masses depend strongly on the functional, and whose real carriers often hop as small polarons, while in our tests the electrons' masses of 12 semiconductors were 8% off HSE06's."}, "notes": ["A carrier's mass is the harmonic mean over directions.", "The distance to the next band is the least at one k-point, among the states within 0.1 eV of the edge.", "A density-of-states mass gives the effective density of states at 300 K, and can lie under the conductivity mass where a band isn't parabolic.", "Values are capped at 50 mₑ. A heavier mass is only rough, and the interpolation's noise can make it far too light.", "Coordinates of k are in the reciprocal axes of the conventional cell.", "The remaining notes are on the crystal's structure and ground state.", "The gap in r²SCAN is typically 20 to 30% too narrow, by our tests."], "caution": "Some of these results are doubtful; see the notes after them.", "values": {"electron_mass_mₑ": 0.49, "electron_masses_by_direction_mₑ": {"along c": 0.49, "along b": 0.49, "along a": 0.5}, "electron_density_of_states_mass_mₑ": 0.49, "effective_density_of_conduction_states_at_300_K_per_cm3": 8.5e+18, "conduction_bottom_at": "Γ", "distance_to_the_next_conduction_band_eV": 1.16, "hole_mass_mₑ": 23, "hole_masses_by_direction_mₑ": {"along a": 10, "along b": 36, "along c": "over 50"}, "hole_density_of_states_mass_mₑ": 16, "effective_density_of_valence_states_at_300_K_per_cm3": 1.6e+21, "valence_top_at": "zone-boundary point k = (0, 0.5, 0.5)", "distance_to_the_next_valence_band_eV": 0.0}, "structure": {"cell": {"a": 10.87, "b": 7.789, "c": 11.782}, "sites": [["K", "4a", 0, 0, 0], ["K", "4a", 0, 0, 0.4275], ["K", "4b", 0.25, 0.0527, 0.643], ["K", "4b", 0.25, 0.2162, 0.9362], ["Ca", "4b", 0.25, 0.4835, 0.6979], ["Si", "4b", 0.25, 0.2776, 0.3981], ["Si", "8c", 0.0324, 0.3052, 0.2213], ["O", "4a", 0, 0, 0.6681], ["O", "4b", 0.25, 0.0714, 0.395], ["O", "4b", 0.25, 0.3654, 0.5208], ["O", "8c", 0.092, 0.2845, 0.7641], ["O", "8c", 0.1125, 0.2056, 0.1289], ["O", "8c", 0.1258, 0.3517, 0.3308]], "relaxed_in": "r²SCAN", "starting_structure": "a guess, made by putting other elements into another crystal's structure, and relaxing or resizing it with learned potentials"}, "ground_state": {"method": "r²SCAN", "program": "dft", "energy_above_hull_meV_per_atom": 0, "magnetic_order": "none"}, "notes_on_the_results": {"notes": ["Holes, whose edge lies at the zone-boundary point k = (0, 0.5, 0.5): 10.1 mₑ along a, 36.1 along b and 1100 along c, with a harmonic mean of 23.5. Their density-of-states mass, with all bands and valleys, is 16.2 mₑ. At the edge's own wavevector, the next band lies 0.09 eV lower. Among the states within 0.1 eV of the edge, that vertical distance falls to zero.", "HSE06 puts the valence top near k = (0, 0.5, 0), so the holes' masses may differ from these."]}, "run_times": {"this_property": ["r²SCAN single point with band energies, 5 runs (34 atoms, 24 k-points): from 17 s (bands at 26 k-points) to 3.0 min (bands at 320 k-points) on 16 vCPUs (Intel Xeon), summing to 7.6 min.", "r²SCAN single point with band energies (34 atoms, 24 k-points, bands at 1 k-point): 48 s on 4 vCPUs (Intel Xeon).", "BoltzTraP2, band interpolation and Boltzmann transport (34 atoms, 6 bands, 219 irreducible k-points): 4 s on 4 vCPUs (AMD EPYC).", "Together these used 2.1 vCPU-hours."]}}